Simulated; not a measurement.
{"material": "P6₃/mmc Cr₂AlC(0001) on I-42m Cu₂CdGeTe₄(110)", "family": "metals on semiconductors and insulators", "design": {"substrate": "Cu2CdGeTe4", "film": "Cr2AlC", "fit": 1}, "method": "One abrupt interface between two stoichiometric slabs in vacuum, at 0 K, with the film strained to the substrate. Each crystal was relaxed beforehand in r²SCAN+rVV10 in VASP. The learned potential PET-MAD ranked its faces and endings, and with D3 chose the arrangement, and but for a ferromagnet set the film's thinning and inner displacements and each slab's far face, which DFT holds as they are. r²SCAN+rVV10 in our DFT code (PAW, 480 eV, dipole correction) relaxed up to 6 Å on each side of the interface, and the same atoms of each slab alone, for up to three pairs of endings. The values are those of the pair with the highest work of separation less what its two cuts cost in the potential. Band edges are those of the unstrained bulk crystals in HSE06, plus any spin–orbit shift from r²SCAN in VASP, lined up by the atoms' potentials in each slab's middle, and followed to the interface along any field there.", "check_against_measurements": {"summary": "The barriers were compared with published measurements on 249 pairs, whatever face was measured and with a pair's two barriers related by its measured gap, and were 0.45 eV off for electrons and 0.53 for holes (root mean square), with the largest misses on wide gaps. Their differences between two substrates under one metal beat predicting none, though for electrons only narrowly without the gaps of over 5 eV, but those between two metals on one substrate didn't: they were 0.44 eV off against 0.38, though 70% of those measured at 0.2 eV or more had the right sign. The works were compared with those of 62 pairs, mostly from liquid drops on ceramics or glass and then raised by 28% (the median by which the solid metals' calculated surface energies exceed their liquids' measured surface tensions), and were 0.76 J/m² too high on average, most of all on nitrides, SiC and diamond, and their differences were worse than predicting none (1.04 against 0.54 J/m²). The dipole is unchecked. Where two metals' barriers were calculated to differ by 0.65 eV or more, the measured difference was typically a third of that, so a ranking of metals is the calculation's, and may not hold in real contacts. The 25 electron barriers that were calculated at 0.6 eV or less, with 1.5 eV or more for holes, were 0.5 eV too low on average. About a fifth of the library was added after this comparison: most of its magnets, ordered alloys and semimetals, every crystal of over 24 atoms, and those with Pr, Nd or a noble gas. Eleven electron barriers with those metals, seven of them Cr's, were then 0.77 eV off, or 0.43 without Cr on BN, which was 2.2 eV too low. Three more were stopped unfinished.", "properties": {"electron barrier": {"bar": "missed, with an error in a change of substrate of 0.63 eV, against a bar of 0.40 and 1.31 for predicting no change", "least_change_taken_as_resolved": "0.65 eV"}, "hole barrier": {"bar": "missed, with an error in a change of substrate of 0.80 eV, against a bar of 0.40 and 1.71 for predicting no change", "least_change_taken_as_resolved": "0.8 eV"}}, "failed": {"a barrier's change between two metals on one substrate": "an error of 0.44 eV, against a bar of 0.40 and 0.38 for predicting no change", "work of separation": "an error in a change of 1.04 J/m², against a bar of 0.45 and 0.54 for predicting no change"}}, "warnings": ["Spin–orbit coupling may close or invert Cu₂CdGeTe₄'s gap, which these edges don't allow for, so they may be out by a few tenths of an eV.", "Nothing tests whether the two crystals would react, or whether this interface could be grown. Other faces, endings or oxygen contents can give very different values."], "caution": "Some of these results are doubtful; see the notes after them.", "substrate": {"formula": "Cu2CdGeTe4", "space_group": "I-42m", "lattice_lengths_A": [6.153, 6.153, 11.938], "face": "(110)", "cells_in_the_ending": 1, "outer_planes_before_relaxing": "CuTe, CdGeTe₂ at 2.2 Å", "hse06_gap_eV": 0.53, "spin_orbit_coupling_included": true, "bare_ionisation_energy_eV": 5.18, "bare_electron_affinity_eV": 4.65}, "film": {"formula": "Cr2AlC", "space_group": "P6_3/mmc", "lattice_lengths_A": [2.824, 2.824, 12.603], "face": "(0001)", "cells_in_the_ending": 1, "outer_planes_before_relaxing": "Cr, C at 1.1 Å, Cr at 2.1 Å", "bare_work_function_eV": 4.71}, "fit": "15 cells of Cr₂AlC(0001) on 2 of Cu₂CdGeTe₄(110), with [4-510] along [1-11], in 103.9 Å² and 216 atoms; the film is strained by +1.7% and −1.4% in the plane and −0.3% along its normal", "values": {"electron_barrier_eV": 0.1, "hole_barrier_eV": 0.42, "work_of_separation_J_per_m2": 2.85, "shortest_distance_across_A": 2.47, "interface_dipole_eV": -0.04}, "standard_errors": {"electron_barrier_eV": 0.2, "hole_barrier_eV": 0.2}, "definitions": {"electron_barrier_eV": "The substrate's conduction edge less the Fermi level.", "hole_barrier_eV": "The Fermi level less the substrate's valence edge.", "work_of_separation_J_per_m2": "The energy to part the interface into two relaxed slabs, with the film still strained.", "shortest_distance_across_A": "The shortest distance between an atom of the substrate and one of the film.", "interface_dipole_eV": "How far joining raises the film's levels against the substrate's, from where a common vacuum level puts them.", "standard_errors": "Rough allowances for tied endings, a field in a slab or charge in r²SCAN's bands. They aren't statistical, and leave out the method's own error."}, "search": ["the learned potential PET-MAD, with D3's dispersion, relaxed 32 placings of 2 pairs of endings, and has a work of separation of 2.69 J/m² for this one", "Cu₂CdGeTe₄ ends, before relaxing and in one cell of its face, in CuTe, CdGeTe₂ at 2.2 Å", "Cr₂AlC ends, before relaxing and in one cell of its face, in Cr, C at 1.1 Å, Cr at 2.1 Å"], "other_endings": [], "bonding": "shortest distance across 2.47 Å (Cr–Te, the film's atom first); contacts within 1.17 times their covalent radii and 0.7 Å of both atoms' shortest: Cr–Te 17.3 per nm² at 2.47–2.87 Å, Cr–Cu 5.8 per nm² at 2.50–3.17 Å, Cr–Ge 1.9 per nm² at 2.50–2.54 Å, Cr–Cd 5.8 per nm² at 2.71–2.90 Å", "structure": {"cell_A": [[7.386, 0.0, 0.0], [2.864, 14.063, 0.0], [0.0, 0.0, 50.4]], "symbols": "Cu Te Cd Ge Te Te Te Cu Cu Te Cd Ge Te Te Te Cu Cu Te Cd Ge Te Te Te Cu Cu Te Cd Ge Te Te Te Cu Cu Te Cd Ge Te Te Te Cu Cu Te Cd Ge Te Te Te Cu Cu Te Cd Ge Te Te Te Cu Cu Te Cd Ge Te Te Te Cu Cu Te Cd Ge Te Te Te Cu Cu Te Cd Ge Te Te Te Cu Cu Te Cd Ge Te Te Te Cu Cu Te Cd Ge Te Te Te Cu Al Cr C Cr Al Cr C Cr Al Cr C Cr Al Cr C Cr Al Cr C Cr Al Cr C Cr Al Cr C Cr Al Cr C Cr Al Cr C Cr Al Cr C Cr Al Cr C Cr Al Cr C Cr Al Cr C Cr Al Cr C Cr Al Cr C Cr Al Cr C Cr Al Cr C Cr Al Cr C Cr Al Cr C Cr Al Cr C Cr Al Cr C Cr Al Cr C Cr Al Cr C Cr Al Cr C Cr Al Cr C Cr Al Cr C Cr Al Cr C Cr Al Cr C Cr Al Cr C Cr Al Cr C Cr", "substrate_atoms": 96, "positions_from_the_learned_potential_A": [[2.07, 7.64, 7.34], [6.55, 1.07, 6.53], [3.1, 3.44, 9.37], [5.1, 7.03, 8.7], [2.54, 0.74, 8.96], [5.49, 4.44, 8.49], [6.14, 0.99, 10.83], [6.12, 3.59, 10.84], [1.56, 7.01, 11.05], [1.21, 4.49, 11.12], [5.13, 7.03, 13.15], [2.56, 3.52, 13.15], [5.1, 4.21, 13.15], [2.68, 0.89, 13.15], [1.23, 4.48, 15.2], [1.43, 7.03, 15.33], [6.26, 3.52, 15.33], [6.06, 0.97, 15.45], [2.56, 3.52, 17.5], [5.13, 7.03, 17.5], [2.54, 0.69, 17.5], [5.25, 4.41, 17.5], [6.06, 0.97, 19.55], [6.26, 3.52, 19.68], [1.43, 7.03, 19.68], [1.23, 4.48, 19.8], [5.13, 7.03, 21.85], [2.56, 3.52, 21.85], [5.1, 4.21, 21.85], [2.68, 0.89, 21.85], [1.23, 4.48, 23.9], [1.43, 7.03, 24.03], [6.26, 3.52, 24.03], [6.06, 0.97, 24.15], [2.56, 3.52, 26.2], [5.13, 7.03, 26.2], [2.54, 0.69, 26.2], [5.25, 4.41, 26.2], [6.09, 0.92, 28.37], [6.51, 3.41, 28.16], [1.5, 6.99, 28.29], [1.39, 4.46, 28.54], [7.3, 12.13, 30.97], [3.85, 0.76, 31.11], [4.88, 3.6, 31.03], [3.71, 12.67, 31.09], [1.07, 1.99, 31.16], [6.26, 0.38, 31.01], [4.34, 0.61, 7.34], [4.29, 8.11, 6.53], [8.23, 10.47, 9.37], [10.23, 14.06, 8.7], [7.66, 7.77, 8.96], [3.23, 11.47, 8.49], [3.88, 8.02, 10.83], [3.86, 10.62, 10.84], [6.68, 14.05, 11.05], [6.34, 11.52, 11.12], [2.86, 14.06, 13.15], [7.69, 10.55, 13.15], [2.84, 11.24, 13.15], [7.81, 7.92, 13.15], [6.36, 11.52, 15.2], [6.56, 14.06, 15.33], [3.99, 10.55, 15.33], [3.8, 8.0, 15.45], [7.69, 10.55, 17.5], [2.86, 14.06, 17.5], [7.66, 7.72, 17.5], [2.98, 11.44, 17.5], [3.8, 8.0, 19.55], [3.99, 10.55, 19.68], [6.56, 14.06, 19.68], [6.36, 11.52, 19.8], [2.86, 14.06, 21.85], [7.69, 10.55, 21.85], [2.84, 11.24, 21.85], [7.81, 7.92, 21.85], [6.36, 11.52, 23.9], [6.56, 14.06, 24.03], [3.99, 10.55, 24.03], [3.8, 8.0, 24.15], [7.69, 10.55, 26.2], [2.86, 14.06, 26.2], [7.66, 7.72, 26.2], [2.98, 11.44, 26.2], [3.88, 7.91, 28.44], [4.19, 10.39, 28.14], [3.58, 0.38, 28.65], [6.39, 11.61, 28.39], [2.65, 5.54, 30.91], [7.45, 8.99, 29.11], [2.01, 9.85, 30.85], [7.04, 6.23, 31.17], [5.84, 9.4, 31.26], [3.64, 7.96, 31.2], [3.43, 12.76, 43.87], [0.07, 0.26, 41.7], [9.25, 13.07, 40.64], [3.45, 12.76, 39.56], [0.09, 0.25, 37.46], [3.43, 12.77, 35.33], [9.26, 13.08, 34.18], [0.15, 0.28, 33.18], [1.14, 1.51, 43.87], [0.65, 3.07, 41.7], [6.96, 1.82, 40.64], [1.16, 1.51, 39.56], [0.66, 3.06, 37.47], [1.15, 1.5, 35.39], [6.95, 1.82, 34.27], [0.67, 3.07, 33.33], [6.09, 13.69, 43.87], [2.73, 1.19, 41.7], [4.52, 14.01, 40.64], [6.1, 13.69, 39.56], [2.75, 1.19, 37.47], [6.13, 13.71, 35.37], [4.55, 14.02, 34.3], [2.71, 1.25, 33.24], [1.71, 4.32, 43.87], [1.22, 5.88, 41.7], [7.54, 4.63, 40.64], [1.73, 4.32, 39.56], [1.23, 5.88, 37.48], [1.72, 4.34, 35.39], [7.51, 4.65, 34.3], [8.55, 5.91, 33.26], [3.79, 2.44, 43.87], [3.3, 4.01, 41.7], [2.23, 2.76, 40.64], [3.81, 2.44, 39.56], [3.32, 4.0, 37.47], [3.83, 2.44, 35.38], [2.24, 2.78, 34.34], [3.34, 4.01, 33.24], [5.88, 0.57, 43.87], [5.38, 2.13, 41.7], [4.31, 0.88, 40.64], [5.89, 0.57, 39.56], [5.41, 2.12, 37.46], [5.93, 0.56, 35.33], [4.31, 0.9, 34.31], [5.34, 2.14, 33.19], [2.29, 7.13, 43.87], [1.79, 8.69, 41.7], [8.11, 7.44, 40.64], [2.31, 7.13, 39.56], [1.82, 8.7, 37.47], [2.28, 7.11, 35.4], [8.1, 7.46, 34.3], [1.83, 8.7, 33.21], [4.37, 5.26, 43.87], [3.87, 6.82, 41.7], [2.8, 5.57, 40.64], [4.39, 5.26, 39.56], [3.89, 6.81, 37.48], [4.4, 5.24, 35.38], [2.78, 5.54, 34.33], [3.81, 6.76, 33.29], [6.45, 3.38, 43.87], [5.95, 4.94, 41.7], [4.88, 3.69, 40.64], [6.47, 3.38, 39.56], [5.98, 4.94, 37.47], [6.46, 3.38, 35.36], [4.88, 3.69, 34.32], [5.94, 4.94, 33.2], [2.86, 9.94, 43.87], [2.36, 11.51, 41.7], [8.68, 10.26, 40.64], [2.88, 9.94, 39.56], [2.39, 11.51, 37.45], [2.87, 9.96, 35.36], [8.68, 10.25, 34.26], [2.42, 11.49, 33.14], [4.94, 8.07, 43.87], [4.44, 9.63, 41.7], [3.38, 8.38, 40.64], [4.96, 8.07, 39.56], [4.47, 9.64, 37.46], [4.96, 8.03, 35.4], [3.35, 8.34, 34.34], [4.44, 9.58, 33.35], [7.02, 6.19, 43.87], [6.52, 7.76, 41.7], [5.46, 6.51, 40.64], [7.04, 6.19, 39.56], [6.55, 7.76, 37.47], [7.03, 6.2, 35.38], [5.44, 6.49, 34.28], [6.52, 7.76, 33.24], [5.51, 10.88, 43.87], [5.02, 12.44, 41.7], [3.95, 11.19, 40.64], [5.53, 10.88, 39.56], [5.04, 12.46, 37.46], [5.54, 10.93, 35.37], [3.95, 11.21, 34.28], [5.02, 12.49, 33.24], [7.59, 9.01, 43.87], [7.1, 10.57, 41.7], [6.03, 9.32, 40.64], [7.61, 9.01, 39.56], [7.13, 10.58, 37.46], [7.63, 9.01, 35.38], [6.01, 9.32, 34.41], [7.04, 10.52, 33.29], [8.17, 11.82, 43.87], [7.67, 13.38, 41.7], [6.6, 12.13, 40.64], [8.18, 11.82, 39.56], [7.71, 13.38, 37.46], [8.23, 11.84, 35.3], [6.63, 12.16, 34.27], [7.65, 13.47, 33.19]], "relaxed_positions_A": [[2.07, 7.64, 7.34], [6.55, 1.07, 6.53], [3.1, 3.44, 9.37], [5.1, 7.03, 8.7], [2.54, 0.74, 8.96], [5.49, 4.44, 8.49], [6.14, 0.99, 10.83], [6.12, 3.59, 10.84], [1.56, 7.01, 11.05], [1.21, 4.49, 11.12], [5.13, 7.03, 13.15], [2.56, 3.52, 13.15], [5.1, 4.21, 13.15], [2.68, 0.89, 13.15], [1.23, 4.48, 15.2], [1.43, 7.03, 15.33], [6.26, 3.52, 15.33], [6.06, 0.97, 15.45], [2.56, 3.52, 17.5], [5.13, 7.03, 17.5], [2.54, 0.69, 17.5], [5.25, 4.41, 17.5], [6.06, 0.97, 19.55], [6.26, 3.52, 19.68], [1.43, 7.03, 19.68], [1.23, 4.48, 19.8], [5.13, 7.03, 21.85], [2.56, 3.52, 21.85], [5.1, 4.21, 21.85], [2.68, 0.89, 21.85], [1.23, 4.48, 23.9], [1.43, 7.03, 24.03], [6.26, 3.52, 24.03], [6.06, 0.97, 24.15], [2.56, 3.52, 26.2], [5.13, 7.03, 26.2], [2.54, 0.69, 26.2], [5.25, 4.41, 26.2], [6.01, 1.01, 28.33], [6.62, 3.46, 28.09], [1.6, 7.04, 28.24], [1.46, 4.51, 28.58], [7.92, 11.92, 31.0], [3.47, 0.17, 31.15], [4.76, 3.5, 31.15], [3.53, 12.73, 31.1], [1.04, 2.0, 31.19], [5.97, 0.69, 31.06], [4.34, 0.61, 7.34], [4.29, 8.11, 6.53], [8.23, 10.47, 9.37], [10.23, 14.06, 8.7], [7.66, 7.77, 8.96], [3.23, 11.47, 8.49], [3.88, 8.02, 10.83], [3.86, 10.62, 10.84], [6.68, 14.05, 11.05], [6.34, 11.52, 11.12], [2.86, 14.06, 13.15], [7.69, 10.55, 13.15], [2.84, 11.24, 13.15], [7.81, 7.92, 13.15], [6.36, 11.52, 15.2], [6.56, 14.06, 15.33], [3.99, 10.55, 15.33], [3.8, 8.0, 15.45], [7.69, 10.55, 17.5], [2.86, 14.06, 17.5], [7.66, 7.72, 17.5], [2.98, 11.44, 17.5], [3.8, 8.0, 19.55], [3.99, 10.55, 19.68], [6.56, 14.06, 19.68], [6.36, 11.52, 19.8], [2.86, 14.06, 21.85], [7.69, 10.55, 21.85], [2.84, 11.24, 21.85], [7.81, 7.92, 21.85], [6.36, 11.52, 23.9], [6.56, 14.06, 24.03], [3.99, 10.55, 24.03], [3.8, 8.0, 24.15], [7.69, 10.55, 26.2], [2.86, 14.06, 26.2], [7.66, 7.72, 26.2], [2.98, 11.44, 26.2], [4.01, 7.94, 28.42], [4.42, 10.41, 27.99], [3.55, 0.18, 28.67], [6.58, 11.58, 28.49], [2.59, 5.62, 31.0], [7.84, 8.9, 29.34], [2.46, 9.5, 31.12], [6.95, 6.17, 31.22], [6.01, 9.51, 31.24], [4.49, 7.41, 31.03], [3.31, 12.75, 43.85], [-0.05, 0.25, 41.69], [9.13, 13.06, 40.63], [3.33, 12.75, 39.55], [-0.03, 0.24, 37.47], [3.32, 12.76, 35.35], [9.14, 13.07, 34.2], [0.01, 0.27, 33.17], [1.02, 1.5, 43.85], [0.53, 3.06, 41.69], [6.84, 1.81, 40.63], [1.04, 1.5, 39.55], [0.56, 3.06, 37.48], [1.03, 1.47, 35.41], [6.84, 1.82, 34.31], [0.55, 3.05, 33.37], [5.97, 13.69, 43.85], [2.61, 1.19, 41.69], [4.4, 14.0, 40.63], [5.98, 13.69, 39.55], [2.63, 1.18, 37.48], [6.0, 13.69, 35.37], [4.41, 14.01, 34.3], [2.58, 1.23, 33.28], [1.6, 4.31, 43.85], [1.1, 5.88, 41.69], [7.42, 4.62, 40.63], [1.61, 4.31, 39.55], [1.11, 5.88, 37.48], [1.61, 4.33, 35.42], [7.4, 4.64, 34.34], [8.43, 5.89, 33.31], [3.68, 2.44, 43.85], [3.18, 4.0, 41.69], [2.11, 2.75, 40.63], [3.69, 2.44, 39.55], [3.21, 4.01, 37.48], [3.69, 2.42, 35.42], [2.11, 2.76, 34.38], [3.22, 3.97, 33.3], [5.76, 0.56, 43.85], [5.26, 2.13, 41.69], [4.19, 0.87, 40.63], [5.77, 0.56, 39.55], [5.3, 2.11, 37.47], [5.8, 0.54, 35.34], [4.19, 0.89, 34.32], [5.23, 2.16, 33.29], [2.17, 7.12, 43.85], [1.67, 8.69, 41.69], [7.99, 7.44, 40.63], [2.19, 7.13, 39.55], [1.71, 8.7, 37.48], [2.16, 7.11, 35.42], [7.96, 7.44, 34.34], [1.69, 8.7, 33.38], [4.25, 5.25, 43.85], [3.75, 6.81, 41.69], [2.68, 5.56, 40.63], [4.27, 5.25, 39.55], [3.78, 6.81, 37.48], [4.26, 5.26, 35.39], [2.67, 5.55, 34.32], [3.71, 6.8, 33.32], [6.33, 3.37, 43.85], [5.83, 4.94, 41.69], [4.76, 3.69, 40.63], [6.35, 3.38, 39.55], [5.86, 4.94, 37.48], [6.34, 3.38, 35.41], [4.75, 3.68, 34.38], [5.83, 4.92, 33.24], [2.74, 9.94, 43.85], [2.24, 11.5, 41.69], [8.56, 10.25, 40.63], [2.76, 9.94, 39.55], [2.28, 11.52, 37.46], [2.76, 9.97, 35.4], [8.56, 10.26, 34.33], [2.31, 11.47, 33.16], [4.82, 8.06, 43.85], [4.32, 9.63, 41.69], [3.26, 8.37, 40.63], [4.84, 8.06, 39.55], [4.36, 9.64, 37.47], [4.83, 8.04, 35.4], [3.25, 8.36, 34.37], [4.31, 9.59, 33.32], [6.9, 6.19, 43.85], [6.41, 7.75, 41.69], [5.34, 6.5, 40.63], [6.92, 6.19, 39.55], [6.43, 7.75, 37.48], [6.88, 6.19, 35.41], [5.31, 6.49, 34.29], [6.38, 7.75, 33.24], [5.39, 10.87, 43.85], [4.9, 12.44, 41.69], [3.83, 11.19, 40.63], [5.41, 10.88, 39.55], [4.92, 12.45, 37.46], [5.41, 10.91, 35.38], [3.84, 11.21, 34.29], [4.89, 12.48, 33.25], [7.47, 9.0, 43.85], [6.98, 10.56, 41.69], [5.91, 9.31, 40.63], [7.49, 9.0, 39.55], [7.01, 10.59, 37.46], [7.47, 9.0, 35.42], [5.88, 9.32, 34.38], [6.96, 10.53, 33.34], [8.05, 11.81, 43.85], [7.55, 13.38, 41.69], [6.48, 12.12, 40.63], [8.06, 11.81, 39.55], [7.59, 13.38, 37.46], [8.1, 11.85, 35.33], [6.5, 12.16, 34.26], [7.52, 13.46, 33.2]], "largest_force_eV_per_A": 0.073}, "notes_on_the_results": {"known_limit": "An outer plane is only partly filled on Cu₂CdGeTe₄(110) (which keeps CuTe of a plane of Cu₂Te₂). Such a face's bare levels may be far from a real surface's, and so may the line-up where the crystals hardly bond. The crystals have begun to react or mix, which the values include, where atoms have lost at least half of their shortest bonds to their own crystal and are bonded to the other: 1 Ge of Cu₂CdGeTe₄ (from Te to Cr) and 1 Te of Cu₂CdGeTe₄ (from Cu to Cr). Against measurements of liquid metals on crystals with a gap, this method's works of separation did worse than predicting no change. They are those of ideal, clean faces, and can be many times the measured ones, above all on diamond, SiC and nitrides. Our DFT code often warns that a k-mesh, which is shifted off Γ, lacks the crystal's symmetry. For 107 bulk crystals with that warning, the HSE06 gaps were within 0.1 eV of VASP's. Its effect on the slabs is untested.", "warnings": ["The Fermi level has reached r²SCAN's own conduction band, whose carriers hold it back, so the barriers are less sure. The edges are read just behind the relaxed atoms.", "The interface has rearranged, moving an atom of Cu in Cu₂CdGeTe₄ by 3.6 Å. The work includes that, and another search could end elsewhere."]}, "run_times": ["structure search with the learned potential PET-MAD and D3 (216 atoms): 505 s on 16 vCPUs (AMD EPYC).", "r²SCAN+rVV10 potentials and edges of a bulk crystal in our DFT code (8 atoms): 7 s on 16 vCPUs (AMD EPYC).", "HSE06 band edges of a bulk crystal in our DFT code (8 atoms): 37 s on 16 vCPUs (AMD EPYC).", "r²SCAN+rVV10 relaxation of a slab in our DFT code, 3 runs (96 to 216 atoms): 75 to 2,672 s each on 16 vCPUs (AMD EPYC).", "r²SCAN+rVV10 single point of a slab in our DFT code (216 atoms): 439 s on 60 vCPUs (AMD EPYC).", "r²SCAN+rVV10 single point of a slab in our DFT code, 2 runs (96 to 120 atoms): 110 to 218 s each on 16 vCPUs (AMD EPYC, Intel Xeon)."]}